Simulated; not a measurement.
{"formula": "Cu5In2S7", "space_group": "C2", "property": "orbital make-up of the electronic states", "method": {"name": "r²SCAN, with Löwdin's projections of the states", "program": "our DFT code", "known_error": "In our tests on 61 crystals, our DFT code and VASP agreed within 0.05 eV on a centre and 1 point on a share nine times in ten, but another choice of orbitals often changes a share by 10 to 60% of itself, and typically moves a centre by 0.1 eV, or by 0.3 for an early metal's d and 0.7 for a metal's p."}, "notes": ["Our DFT code projects the states on free atoms' orbitals, made orthogonal by Löwdin's method, and our own script averages over energy, so counts and shares are approximate.", "A shell's centre is the mean energy of the middle 80% of its filled states, over all its element's atoms, and its marks are the means around their 10% and 90% points. Its count includes its share of the bonds, so a formally empty shell has one too.", "Energies are from the Fermi level, and states are counted down to −12 eV, or −17 for In 5s, In 5p and S 3p. A shell may have gaps between its marks, so its centre is a mean and needn't be a level. Weight in a distant band can pull a mark far out, and the centre too.", "Densities of states are of both spins, and are converged to about 5%, except beside narrow peaks and in dips. Those at the Fermi level are averaged over about 0.1 eV, so beside a steep edge they take in its tail.", "The rest of the states lies in shells that aren't named, such as most elements' outer s, or in no orbital, as between the atoms. Most metals' empty p shells aren't projected on, so their neighbours' counts and shares take in part of that weight.", "These states are calculated without spin–orbit coupling, which would split In 5p."], "values": {"filled_shells": {"Cu 3d": {"electrons_per_atom": 9.6, "centre_eV": -2.29, "lower_mark_eV": -4.1, "upper_mark_eV": -0.8}, "In 5s": {"electrons_per_atom": 1.0, "centre_eV": -6.78, "lower_mark_eV": -13.7, "upper_mark_eV": -2.5}, "In 5p": {"electrons_per_atom": 1.5, "centre_eV": null, "lower_mark_eV": null, "upper_mark_eV": -1.4}, "S 3p": {"electrons_per_atom": 4.8, "centre_eV": -3.58, "lower_mark_eV": -5.6, "upper_mark_eV": -0.7}}, "states_at_the_fermi_level_per_eV_per_atom": 0.58, "mean_states_per_eV_per_atom_in_ranges_from_the_fermi_level": {"−1.5 to 0 eV": 0.94, "−0.3 to 0 eV": 0.67, "0 to 0.3 eV": 0.46, "0 to 1.5 eV": 0.14}, "shares_at_the_fermi_level_percent": {"S 3p": 51, "Cu 3d": 43, "In 5p": 1, "the rest": 4}, "states_at_the_fermi_level_per_eV_per_atom_of_its_element": {"Cu 3d": 0.7, "In 5s": 0.015, "In 5p": 0.054, "S 3p": 0.6}}, "structure": {"cell": {"a": 12.04, "b": 5.379, "c": 8.492, "beta": 98.68}, "sites": [["Cu", "2a", 0, 0, 0], ["Cu", "4c", 0.1472, 0.998, 0.4236], ["Cu", "4c", 0.2146, 0.5011, 0.143], ["In", "4c", 0.0744, 0.5072, 0.7228], ["S", "2b", 0, 0.2196, 0.5], ["S", "4c", 0.0818, 0.7651, 0.2084], ["S", "4c", 0.148, 0.2299, 0.946], ["S", "4c", 0.2227, 0.7712, 0.6371]], "relaxed_in": "r²SCAN", "starting_structure": "a guess, made by putting other elements into another crystal's structure, and relaxing or resizing it with learned potentials"}, "ground_state": {"method": "r²SCAN", "program": "our DFT code", "energy_above_hull_meV_per_atom": 2, "magnetic_order": "none"}, "notes_on_the_results": {"notes": ["Part of In 5p lies far down, among the s bands, which pull its lower mark down to −13.5 eV, and can pull its centre too, which comes out at −6.34 eV, so neither is given as a value.", "Within 1.5 eV of the Fermi level the density of states, per eV and atom and averaged over about 0.1 eV, is highest (1.21) at −1.30 eV. It stays above half of that from −2.48 to −0.03 eV, which reaches beyond those 1.5 eV. Within 1.5 eV of the Fermi level it is lowest (0.000) at +1.25 eV."]}, "run_times": {"this_property": ["Our DFT code, r²SCAN single point with density of states (14 atoms, 245 k-points, 1,568-point k-mesh for the density of states): 2.2 min on 16 vCPUs (AMD EPYC)."]}}